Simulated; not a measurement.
{"material": "Amm2 La₄O₄Se₃(100) on Fm-3m LiI(100)", "family": "junctions of semiconductors and insulators", "design": {"substrate": "LiI", "film": "La4O4Se3", "fit": 1}, "method": "One abrupt interface between two stoichiometric slabs in vacuum, at 0 K, with the film strained to the substrate. Indices are on the axes of each space group's standard setting. Each crystal was relaxed beforehand in r²SCAN+rVV10 in VASP. The learned potential PET-MAD ranked its faces and endings, and with D3 chose the arrangement, and but for magnetic metals and some other magnets set the film's thinning and inner displacements and each slab's far face, which DFT holds as they are. r²SCAN+rVV10 in our DFT code (PAW, 480 eV, dipole correction) relaxed up to 6 Å on each side of the interface, and the same atoms of each slab alone, for up to three pairs of endings. The values are those of the pair with the highest work of separation less the cost of its two cuts, which is the potential's less what the bare slabs gain in DFT. Band edges are those of the unstrained bulk crystals in HSE06, plus any spin–orbit shift from r²SCAN in VASP, lined up by the atoms' potentials in each slab's middle, and followed to the interface along any field there.", "check_against_measurements": {"summary": "The valence offsets were compared with published measurements on 103 pairs, whatever face was measured, and the conduction offsets on 40, many of them derived from measured gaps. They were 0.91 and 0.93 eV off (root mean square). Half of the valence offsets were within 0.38 eV, but 19 missed by over 1 eV, and the worst by 3.9 eV. Sorted afterwards, those with a face that is said to be made neutral by a partly filled plane, or with a warning of a field, did no better than predicting no change, and those with a gap of over 6 eV were about 1.2 eV off. The work and the dipole are unchecked. About a fifth of the library was added after this comparison: most of its magnets, ordered alloys and semimetals, every crystal of over 24 atoms, and those with Pr, Nd or a noble gas.", "properties": {"valence offset": {"bar": "missed, with a mean error in a change of 0.92 eV, against a bar of 0.35 and 1.76 for predicting no change", "least_change_taken_as_resolved": "0.95 eV"}, "conduction offset": {"bar": "missed, with a mean error in a change of 0.70 eV, against a bar of 0.35 and 1.42 for predicting no change", "least_change_taken_as_resolved": "0.95 eV"}}}, "known_limit": "Our DFT code often warns that a k-mesh, which is shifted off Γ, lacks the crystal's symmetry. For 107 bulk crystals with that warning, the HSE06 gaps were within 0.1 eV of VASP's. Its effect on the slabs is untested.", "warnings": ["Nothing tests how far the two crystals would react in time, or whether this interface could be grown. Other faces, endings or oxygen contents can give very different values."], "caution": "Some of these results are doubtful; see the notes after them.", "substrate": {"formula": "LiI", "space_group": "Fm-3m", "lattice_lengths_A": [5.97, 5.97, 5.97], "face": "(100)", "cells_in_the_ending": 1, "outer_planes_before_relaxing": "LiI, LiI at 3.0 Å", "on_the_relaxed_bare_face": "each element's outermost atom lies at a depth of 0.0 Å for I and 0.3 Å for Li", "hse06_gap_eV": 4.96, "r2scan_rvv10_gap_without_spin_orbit_coupling_eV": 4.96, "spin_orbit_coupling_included": true, "bare_ionisation_energy_eV": 6.12, "bare_electron_affinity_eV": 1.16}, "film": {"formula": "La4O4Se3", "space_group": "Amm2", "lattice_lengths_A": [8.534, 4.092, 13.157], "face": "(100)", "cells_in_the_ending": 2, "outer_planes_before_relaxing": "LaOSe, La₂O₂ at 2.0 Å", "on_the_relaxed_bare_face": "each element's outermost atom lies at a depth of 0.0 Å for Se, 0.2 Å for O and 0.3 Å for La", "note": "The lattice lengths are the unstrained crystal's, and the bare levels the strained film's.", "hse06_gap_eV": 2.23, "r2scan_rvv10_gap_without_spin_orbit_coupling_eV": 1.81, "spin_orbit_coupling_included": true, "bare_ionisation_energy_eV": 4.89, "bare_electron_affinity_eV": 2.66}, "fit": "2 cells of La₄O₄Se₃(100) on 3 of LiI(100), with [010] along [011], in 53.5 Å² and 108 atoms; the film is strained by +3.2% and −3.8% in the plane and +0.1% along its normal", "values": {"valence_offset_eV": 0.92, "conduction_offset_eV": -1.81, "work_of_separation_J_per_m2": 0.56, "shortest_distance_across_A": 1.86, "interface_dipole_eV": -0.32, "alignment": "straddling (type I), with the lower conduction edge in La₄O₄Se₃ and the higher valence edge in La₄O₄Se₃"}, "standard_errors": {}, "definitions": {"valence_offset_eV": "The film's valence edge less the substrate's.", "conduction_offset_eV": "The film's conduction edge less the substrate's.", "work_of_separation_J_per_m2": "The energy to part the interface into two relaxed slabs, with the film still strained.", "shortest_distance_across_A": "The shortest distance between an atom of the substrate and one of the film.", "interface_dipole_eV": "How far joining raises the film's levels against the substrate's, from where a common vacuum level puts them."}, "search": ["the learned potential PET-MAD, with D3's dispersion, relaxed 32 placings, and has a work of separation of 0.58 J/m² for this one", "LiI ends, before relaxing and in one cell of its face, in LiI, LiI at 3.0 Å", "La₄O₄Se₃(100) is made neutral by a partly filled outer plane, and ends, before relaxing and in 2 cells of its face, in LaOSe, La₂O₂ at 2.0 Å"], "other_endings": [], "bonding": "shortest distance across 1.86 Å (O–Li, the film's atom first); contacts within 1.17 times their covalent radii and 0.7 Å of both atoms' shortest: O–Li 1.9 per nm² at 1.86 Å, Se–Li 1.9 per nm² at 2.49 Å, La–I 5.6 per nm² at 3.20–3.97 Å", "structure": {"cell_A": [[4.222, 0.0, 0.0], [0.0, 12.665, 0.0], [0.0, 0.0, 60.48]], "symbols": "Li I Li I Li I Li I Li I Li I Li I Li I Li I Li I Li I Li I Li I Li I Li I Li I Li I Li I Li I Li I Li I La Se O La La O O Se Se La O La O Se Se O O La La La O Se La O Se La La O O Se Se La O La O Se Se O O La La La O Se La O Se La La O O Se Se La O La O Se Se O O La La O La Se", "substrate_atoms": 42, "positions_from_the_learned_potential_A": [[0.01, 0.0, 7.65], [2.12, 2.11, 7.39], [2.12, 2.12, 10.32], [0.0, 12.66, 10.45], [0.0, -0.0, 13.37], [2.11, 2.11, 13.37], [2.11, 2.11, 16.35], [0.0, 0.0, 16.35], [0.0, -0.0, 19.34], [2.11, 2.11, 19.34], [2.11, 2.16, 22.09], [4.22, 0.09, 22.53], [4.2, 12.57, 25.42], [2.16, 2.0, 26.72], [0.01, 4.22, 7.65], [2.12, 6.33, 7.39], [2.12, 6.34, 10.32], [0.0, 4.22, 10.45], [0.0, 4.22, 13.37], [2.11, 6.33, 13.37], [2.11, 6.33, 16.35], [-0.0, 4.22, 16.35], [0.0, 4.22, 19.34], [2.11, 6.33, 19.34], [2.11, 6.19, 22.12], [0.0, 4.12, 22.22], [0.02, 4.16, 26.1], [2.12, 6.03, 24.91], [0.01, 8.44, 7.65], [2.12, 10.55, 7.39], [2.12, 10.56, 10.32], [0.0, 8.44, 10.45], [0.0, 8.44, 13.37], [2.11, 10.55, 13.37], [2.11, 10.55, 16.35], [-0.0, 8.44, 16.35], [0.0, 8.44, 19.34], [2.11, 10.55, 19.34], [2.1, 10.57, 22.39], [0.0, 8.5, 22.34], [4.17, 8.41, 25.2], [2.1, 10.68, 25.5], [0.02, 12.02, 52.84], [2.13, 1.65, 53.09], [2.13, 10.9, 52.87], [0.02, 3.39, 51.19], [2.13, 9.65, 50.94], [2.13, 4.38, 50.98], [0.02, 10.78, 50.91], [2.13, 1.11, 50.3], [0.02, 7.38, 50.2], [2.13, 5.36, 48.94], [0.02, 4.14, 48.91], [0.02, 11.87, 48.8], [2.13, 10.58, 48.82], [2.13, 1.14, 47.66], [0.02, 7.48, 47.66], [2.13, 4.53, 46.71], [0.02, 10.86, 46.71], [0.02, 3.33, 46.66], [2.13, 9.66, 46.66], [0.02, 12.02, 44.63], [0.02, 4.57, 44.63], [2.13, 1.71, 44.63], [2.13, 5.69, 44.63], [2.13, 10.9, 44.63], [0.02, 8.04, 44.63], [0.02, 3.33, 42.61], [2.13, 9.66, 42.61], [2.13, 4.53, 42.55], [0.02, 10.86, 42.55], [2.13, 1.15, 41.6], [0.02, 7.48, 41.6], [2.13, 5.45, 40.35], [0.02, 4.21, 40.36], [0.02, 11.78, 40.35], [2.13, 10.54, 40.36], [2.13, 1.14, 39.12], [0.02, 7.48, 39.12], [2.13, 4.53, 38.16], [0.02, 10.86, 38.16], [0.02, 3.33, 38.11], [2.13, 9.66, 38.11], [0.02, 12.02, 36.08], [0.02, 4.57, 36.08], [2.13, 1.71, 36.08], [2.13, 5.69, 36.08], [2.13, 10.9, 36.08], [0.02, 8.04, 36.08], [0.02, 3.33, 34.06], [2.13, 9.66, 34.06], [2.13, 4.53, 34.0], [0.02, 10.86, 34.0], [2.13, 1.2, 33.05], [0.02, 7.46, 33.04], [2.13, 5.48, 31.89], [0.02, 4.21, 31.84], [0.01, 11.78, 31.81], [2.13, 10.53, 31.82], [2.13, 1.11, 30.55], [0.02, 7.56, 30.5], [2.13, 4.46, 29.78], [0.02, 10.9, 29.73], [0.02, 3.33, 29.61], [2.12, 9.96, 29.47], [0.02, 4.85, 27.84], [2.13, 6.01, 28.07], [0.01, 8.25, 27.71]], "relaxed_positions_A": [[0.01, 0.0, 7.65], [2.12, 2.11, 7.39], [2.12, 2.12, 10.32], [0.0, 12.66, 10.45], [0.0, 0.0, 13.37], [2.11, 2.11, 13.37], [2.11, 2.11, 16.35], [0.0, 0.0, 16.35], [0.0, 0.0, 19.34], [2.11, 2.11, 19.34], [2.11, 2.17, 22.14], [4.22, 0.12, 22.5], [4.21, 12.61, 25.46], [2.14, 2.02, 26.62], [0.01, 4.22, 7.65], [2.12, 6.33, 7.39], [2.12, 6.34, 10.32], [0.0, 4.22, 10.45], [0.0, 4.22, 13.37], [2.11, 6.33, 13.37], [2.11, 6.33, 16.35], [0.0, 4.22, 16.35], [0.0, 4.22, 19.34], [2.11, 6.33, 19.34], [2.11, 6.25, 22.17], [-0.0, 4.13, 22.21], [0.01, 4.13, 26.16], [2.12, 6.08, 24.93], [0.01, 8.44, 7.65], [2.12, 10.55, 7.39], [2.12, 10.56, 10.32], [0.0, 8.44, 10.45], [0.0, 8.44, 13.37], [2.11, 10.55, 13.37], [2.11, 10.55, 16.35], [0.0, 8.44, 16.35], [0.0, 8.44, 19.34], [2.11, 10.55, 19.34], [2.11, 10.58, 22.55], [-0.0, 8.51, 22.33], [4.19, 8.37, 25.28], [2.11, 10.69, 25.48], [0.02, 12.03, 52.94], [2.13, 1.67, 53.19], [2.13, 10.91, 52.97], [0.01, 3.4, 51.29], [2.13, 9.67, 51.04], [2.13, 4.4, 51.08], [0.02, 10.79, 51.01], [2.13, 1.13, 50.4], [0.02, 7.4, 50.3], [2.13, 5.38, 49.04], [0.02, 4.16, 49.01], [0.02, 11.89, 48.9], [2.13, 10.6, 48.92], [2.13, 1.16, 47.76], [0.02, 7.49, 47.76], [2.13, 4.55, 46.81], [0.02, 10.88, 46.81], [0.02, 3.35, 46.76], [2.13, 9.68, 46.76], [0.02, 12.04, 44.73], [0.02, 4.59, 44.73], [2.13, 1.73, 44.73], [2.13, 5.71, 44.73], [2.13, 10.92, 44.73], [0.01, 8.06, 44.73], [0.02, 3.35, 42.71], [2.13, 9.68, 42.71], [2.13, 4.55, 42.65], [0.02, 10.88, 42.65], [2.13, 1.16, 41.7], [0.02, 7.5, 41.7], [2.13, 5.47, 40.45], [0.02, 4.23, 40.46], [0.02, 11.8, 40.45], [2.13, 10.56, 40.46], [2.13, 1.16, 39.22], [0.02, 7.49, 39.22], [2.13, 4.55, 38.27], [0.02, 10.88, 38.27], [0.02, 3.35, 38.21], [2.13, 9.68, 38.21], [0.02, 12.04, 36.18], [0.02, 4.59, 36.18], [2.13, 1.73, 36.18], [2.13, 5.71, 36.18], [2.13, 10.92, 36.18], [0.01, 8.06, 36.18], [0.02, 3.35, 34.16], [2.13, 9.68, 34.16], [2.13, 4.55, 34.1], [0.02, 10.88, 34.1], [2.13, 1.23, 33.07], [0.02, 7.48, 33.12], [2.13, 5.48, 31.98], [0.02, 4.21, 31.92], [0.02, 11.78, 31.89], [2.13, 10.54, 31.9], [2.13, 1.1, 30.59], [0.02, 7.54, 30.57], [2.13, 4.46, 29.85], [0.02, 10.88, 29.81], [0.02, 3.35, 29.7], [2.13, 9.94, 29.56], [0.02, 4.83, 27.88], [2.13, 6.0, 28.13], [0.01, 8.25, 27.76]], "largest_force_eV_per_A": 0.043}, "notes_on_the_results": {"warnings": ["La₄O₄Se₃'s bare levels, and so the dipole, are those of its partly filled plane, and may be far from a real surface's. So may the line-up, where the crystals hardly bond.", "The joined cell has rearranged, moving an atom of I in LiI by 1.3 Å, and another search could end elsewhere."]}, "run_times": ["structure search with the learned potential PET-MAD and D3 (108 atoms): 243 s on 16 vCPUs (AMD EPYC).", "r²SCAN+rVV10 potentials and edges of a bulk crystal in our DFT code, 2 runs (2 to 11 atoms): 4 to 9 s each on 16 vCPUs (AMD EPYC).", "HSE06 band edges of a bulk crystal in our DFT code, 2 runs (2 to 11 atoms): 6 to 18 s each on 16 vCPUs (AMD EPYC).", "r²SCAN+rVV10 relaxation of a slab in our DFT code, 3 runs (42 to 108 atoms): 21 to 409 s each on 16 vCPUs (AMD EPYC).", "r²SCAN+rVV10 single point of a slab in our DFT code, 3 runs (42 to 108 atoms): 18 to 313 s each on 16 vCPUs (AMD EPYC, Intel Xeon)."]}